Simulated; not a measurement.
{"series": "added HX (0.7 per nm²), on a rearranged form of amorphous SiO₂ with OH", "what_changes": "the halogen X", "about": "These values are gathered from the members' own records, and the series may have further members that aren't given here. A pair of members is compared in the methods that have both. The methods disagree on it if two put it in opposite orders, each by more than any stated margin, and it's otherwise too close to tell if one is within that margin. Signs are counted likewise. A percentage is null where the mean size is within the margin. Agreement between methods doesn't show that they're right.", "quantities": [{"quantity": "the mean energy of HX(g) → HX(surface, split or whole), in eV", "methods_and_checks": ["r²SCAN+rVV10, on the lowest structures that a search on learned potentials and DFT's relaxations found. A mean or a change counts from the starting surface. RPBE, rev-vdW-DF2 and HSE06 are single points on the r²SCAN+rVV10 structures and lattice, and of those only rev-vdW-DF2 has dispersion. The cell keeps the untreated lattice, so a modified layer can be strained. Energies have no zero-point, thermal or spin–orbit terms, and none is a barrier. These values haven't been checked against measurements. The starting surface is a rearranged form, which a search with nothing added found below the surface as it was first made."], "members": [{"member": "F", "note": "Back bonds broken in the cell: 2. Added atoms that lie beneath a neighbour, other than H on N, O or a halogen: 0. Atoms other than H, N, O, S and halogens that lie over 1.2 Å from the starting places that they best match: 1 Si (up to 2.2 Å). Still whole: 0 of the 1 HF. New bonds to the starting surface's terminal groups aren't counted, though those can take part.", "r²SCAN+rVV10": -1.2, "RPBE": -0.87, "rev-vdW-DF2": -1.09, "HSE06": -1.07}, {"member": "Cl", "note": "Back bonds broken in the cell: 2. Added atoms that lie beneath a neighbour, other than H on N, O or a halogen: 0. Atoms other than H, N, O, S and halogens that lie over 1.2 Å from the starting places that they best match: 1 Si (up to 2.2 Å). Still whole: 0 of the 1 HCl. New bonds to the starting surface's terminal groups aren't counted, though those can take part.", "r²SCAN+rVV10": -0.67, "RPBE": -0.39, "rev-vdW-DF2": -0.62, "HSE06": -0.53}], "agreement": {"margin": 0.03, "all methods": {"on_each_member's_sign": {"agree": 2, "disagree": 0}, "on_each_pair's_order": {"agree": 1, "disagree": 0}}, "RPBE against r²SCAN+rVV10": {"on_each_member's_sign": {"agree": 2, "disagree": 0}, "on_each_pair's_order": {"agree": 1, "disagree": 0}, "mean_difference": 0.305, "mean_absolute_difference_as_percent_of_the_mean_size": 32.6, "mean_absolute_difference_in_changes_between_members_as_percent_of_their_mean_size": 9.4}, "rev-vdW-DF2 against r²SCAN+rVV10": {"on_each_member's_sign": {"agree": 2, "disagree": 0}, "on_each_pair's_order": {"agree": 1, "disagree": 0}, "mean_difference": 0.08, "mean_absolute_difference_as_percent_of_the_mean_size": 8.6, "mean_absolute_difference_in_changes_between_members_as_percent_of_their_mean_size": 11.3}, "HSE06 against r²SCAN+rVV10": {"on_each_member's_sign": {"agree": 2, "disagree": 0}, "on_each_pair's_order": {"agree": 1, "disagree": 0}, "mean_difference": 0.135, "mean_absolute_difference_as_percent_of_the_mean_size": 14.4, "mean_absolute_difference_in_changes_between_members_as_percent_of_their_mean_size": 1.9}}}, {"quantity": "the rise of the vacuum level over the slab's inside, in eV", "methods_and_checks": ["r²SCAN+rVV10, on the lowest structures that a search on learned potentials and DFT's relaxations found. A mean or a change counts from the starting surface. RPBE, rev-vdW-DF2 and HSE06 are single points on the r²SCAN+rVV10 structures and lattice, and of those only rev-vdW-DF2 has dispersion. The cell keeps the untreated lattice, so a modified layer can be strained. Energies have no zero-point, thermal or spin–orbit terms, and none is a barrier. These values haven't been checked against measurements. The starting surface is a rearranged form, which a search with nothing added found below the surface as it was first made. A rebuilt layer's shift of levels depends on the structure that its search ended in, which all the methods share. In 76 such layers a second search moved it by a mean 22% (0.24 eV) in r²SCAN+rVV10, and by up to 2 eV, with a change of sign. It moved 78 plain overlayers' shifts by a mean 4%, and seven of those by 0.05 to 0.5 eV."], "members": [{"member": "F", "r²SCAN+rVV10": 0.35, "RPBE": 0.33, "rev-vdW-DF2": 0.34, "HSE06": 0.36}, {"member": "Cl", "r²SCAN+rVV10": 0.35, "RPBE": 0.34, "rev-vdW-DF2": 0.34, "HSE06": 0.35}], "agreement": {"margin": 0.03, "all methods": {"on_each_member's_sign": {"agree": 2, "disagree": 0}, "on_each_pair's_order": {"agree": 0, "disagree": 0, "too_close_to_tell": 1}}, "RPBE against r²SCAN+rVV10": {"on_each_member's_sign": {"agree": 2, "disagree": 0}, "on_each_pair's_order": {"agree": 0, "disagree": 0, "too_close_to_tell": 1}, "mean_difference": -0.015, "mean_absolute_difference_as_percent_of_the_mean_size": 4.3, "mean_absolute_difference_in_changes_between_members_as_percent_of_their_mean_size": null}, "rev-vdW-DF2 against r²SCAN+rVV10": {"on_each_member's_sign": {"agree": 2, "disagree": 0}, "on_each_pair's_order": {"agree": 0, "disagree": 0, "too_close_to_tell": 1}, "mean_difference": -0.01, "mean_absolute_difference_as_percent_of_the_mean_size": 2.9, "mean_absolute_difference_in_changes_between_members_as_percent_of_their_mean_size": null}, "HSE06 against r²SCAN+rVV10": {"on_each_member's_sign": {"agree": 2, "disagree": 0}, "on_each_pair's_order": {"agree": 0, "disagree": 0, "too_close_to_tell": 1}, "mean_difference": 0.005, "mean_absolute_difference_as_percent_of_the_mean_size": 1.4, "mean_absolute_difference_in_changes_between_members_as_percent_of_their_mean_size": null}}}, {"quantity": "the energy to take off H₂O(g), in eV", "methods_and_checks": ["r²SCAN+rVV10. Each value is one local removal from the lowest structure that a search found, with ligands from within 5 Å. What stays behind was only relaxed, so a value is an upper bound, and can jump by several eV between members with the atom that was within reach and how well its hole heals. All the methods share those structures, so their agreement doesn't make such a jump a trend in etching. None has been checked against a measurement. RPBE, rev-vdW-DF2 and HSE06 are single points on the r²SCAN+rVV10 structures and lattice, and of those only rev-vdW-DF2 has dispersion. The cell keeps the untreated lattice, so a modified layer can be strained. Energies have no zero-point, thermal or spin–orbit terms, and none is a barrier."], "members": [{"member": "F", "note": "Bonds cut: 1 Si–O and 1 O–H. It had 1 of its 2 ligands, and took 1 from other atoms. With the rest in its lowest known form it would be 0.82 eV in r²SCAN+rVV10.", "r²SCAN+rVV10": 0.99, "RPBE": 0.74, "rev-vdW-DF2": 0.95, "HSE06": 0.87}, {"member": "Cl", "note": "Bonds cut: 1 Si–O and 1 O–H. It had 1 of its 2 ligands, and took 1 from other atoms. With the rest in its lowest known form it would be 0.87 eV in r²SCAN+rVV10.", "r²SCAN+rVV10": 1.02, "RPBE": 0.79, "rev-vdW-DF2": 0.99, "HSE06": 0.89}], "agreement": {"margin": 0.03, "all methods": {"on_each_member's_sign": {"agree": 2, "disagree": 0}, "on_each_pair's_order": {"agree": 0, "disagree": 0, "too_close_to_tell": 1}}, "RPBE against r²SCAN+rVV10": {"on_each_member's_sign": {"agree": 2, "disagree": 0}, "on_each_pair's_order": {"agree": 0, "disagree": 0, "too_close_to_tell": 1}, "mean_difference": -0.24, "mean_absolute_difference_as_percent_of_the_mean_size": 23.9, "mean_absolute_difference_in_changes_between_members_as_percent_of_their_mean_size": 66.7}, "rev-vdW-DF2 against r²SCAN+rVV10": {"on_each_member's_sign": {"agree": 2, "disagree": 0}, "on_each_pair's_order": {"agree": 0, "disagree": 0, "too_close_to_tell": 1}, "mean_difference": -0.035, "mean_absolute_difference_as_percent_of_the_mean_size": 3.5, "mean_absolute_difference_in_changes_between_members_as_percent_of_their_mean_size": 33.3}, "HSE06 against r²SCAN+rVV10": {"on_each_member's_sign": {"agree": 2, "disagree": 0}, "on_each_pair's_order": {"agree": 0, "disagree": 0, "too_close_to_tell": 1}, "mean_difference": -0.125, "mean_absolute_difference_as_percent_of_the_mean_size": 12.4, "mean_absolute_difference_in_changes_between_members_as_percent_of_their_mean_size": 33.3}}}]}